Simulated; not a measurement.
{"material": "amorphous Si₉₄Ti₆ oxynitride with 33% N", "family": "silicate, aluminate and oxynitride glasses", "design": {"Al": 0, "Mg": 0, "Sr": 0, "La": 0, "Y": 0, "Sc": 0, "Ta": 0, "Ti": 6, "nitrogen": 33}, "nominal_atomic_percent": {"Si": 34.6, "Ti": 2.21, "O": 42.34, "N": 20.85}, "method": "One small cell of this glass, which a learned potential quenched from the melt. r²SCAN in the DFT code relaxed the atoms without spin, in a cell whose volume the potential had set, and HSE06 was run on the result. A gap lies between a cell's highest filled and lowest empty levels at Γ, so tail and defect states count. The formation energy is from the elements' crystals and O₂ and N₂ molecules, with no correction. The quench is many orders of magnitude faster than any real melt's, and the glass has no hydrogen or pores, so a deposited film may be denser or lighter. This composition may crystallise, unmix or lose nitrogen when it is really melted.", "check_against_measurements": "None of these values has been checked against measurements.", "atoms_in_the_cell": {"N": 16, "O": 34, "Si": 27, "Ti": 2}, "shows_crystalline_order": false, "formation_energy_ev_per_atom": -2.237, "r2scan_gap_ev": 1.27, "hse06_gap_ev": 2.399, "relaxation": {"converged": true, "steps": 7, "energy_change_ev": -0.109, "largest_force_left_ev_per_angstrom": 0.029}, "structure_from_the_learned_potential": {"cubic_cell_side_angstrom": 10.065, "positions_angstrom": {"N": [[3.592, 4.2, 2.996], [8.644, 0.734, 9.156], [9.381, 1.103, 6.369], [2.989, 4.399, 7.972], [7.379, 8.402, 0.097], [4.578, 4.261, 0.178], [1.135, 6.706, 2.512], [7.343, 5.883, 6.522], [2.494, 2.699, 0.777], [6.381, 6.962, 4.565], [9.533, 3.804, 4.962], [1.973, 5.594, 5.477], [5.38, 2.572, 2.304], [8.929, 5.107, 2.082], [4.306, 1.838, 4.745], [7.975, 5.505, 9.362]], "O": [[0.964, 9.145, 7.617], [9.138, 6.471, 4.391], [4.476, 6.022, 6.3], [5.821, 0.339, 9.361], [7.916, 2.719, 3.255], [9.832, 3.395, 9.777], [7.341, 9.319, 7.523], [1.408, 1.571, 8.167], [3.898, 7.104, 3.595], [2.61, 7.142, 7.77], [2.055, 3.02, 5.1], [4.754, 0.353, 6.92], [5.71, 4.218, 4.803], [0.659, 5.661, 0.07], [5.835, 4.209, 7.913], [3.24, 6.423, 0.903], [4.094, 2.159, 8.643], [7.394, 0.419, 2.048], [8.64, 7.987, 2.359], [5.383, 6.678, 9.144], [1.963, 0.536, 5.722], [0.562, 3.294, 2.671], [8.469, 8.612, 5.492], [2.1, 1.233, 3.122], [0.522, 3.665, 7.105], [3.313, 9.579, 8.851], [8.077, 3.377, 7.4], [4.829, 9.277, 4.634], [1.535, 8.095, 10.015], [6.864, 0.768, 5.407], [7.745, 2.631, 0.764], [6.092, 6.224, 1.268], [5.933, 8.513, 2.426], [0.156, 1.309, 1.176]], "Si": [[9.469, 6.63, 2.804], [4.815, 3.241, 3.84], [1.371, 2.093, 1.922], [2.132, 8.489, 8.546], [3.97, 3.356, 1.481], [9.17, 3.751, 3.26], [7.374, 8.865, 1.768], [2.987, 5.805, 6.914], [1.054, 4.169, 5.589], [1.622, 6.758, 0.859], [9.273, 4.898, 0.347], [5.234, 0.558, 5.413], [0.88, 0.562, 6.97], [8.045, 10.015, 6.229], [9.078, 1.879, 0.122], [5.273, 7.975, 3.787], [4.709, 5.923, 0.411], [7.937, 7.068, 5.32], [7.352, 9.795, 9.085], [5.868, 5.665, 5.572], [7.378, 4.786, 7.844], [9.219, 2.862, 6.408], [2.593, 1.583, 4.651], [4.467, 3.763, 8.622], [6.867, 6.785, 9.937], [6.997, 2.023, 2.084], [4.496, 0.567, 8.477]], "Ti": [[1.749, 3.145, 8.921], [2.633, 5.849, 3.581]]}}, "structure_relaxed_by_dft": {"cubic_cell_side_angstrom": 10.065, "positions_angstrom": {"N": [[3.598, 4.212, 2.986], [8.64, 0.718, 9.186], [9.382, 1.112, 6.379], [2.994, 4.407, 7.981], [7.357, 8.395, 0.089], [4.623, 4.243, 0.177], [1.131, 6.684, 2.5], [7.343, 5.884, 6.519], [2.475, 2.729, 0.789], [6.378, 6.971, 4.569], [9.512, 3.83, 4.967], [1.999, 5.576, 5.459], [5.391, 2.578, 2.311], [8.928, 5.106, 2.092], [4.3, 1.857, 4.75], [7.949, 5.488, 9.37]], "O": [[0.958, 9.161, 7.624], [9.147, 6.476, 4.403], [4.485, 6.026, 6.312], [5.826, 0.355, 9.353], [7.92, 2.686, 3.279], [9.844, 3.378, 9.791], [7.325, 9.331, 7.509], [1.408, 1.575, 8.183], [3.908, 7.117, 3.597], [2.603, 7.146, 7.756], [2.013, 3.012, 5.051], [4.773, 0.359, 6.923], [5.722, 4.233, 4.79], [0.638, 5.661, 0.059], [5.83, 4.182, 7.863], [3.232, 6.383, 0.904], [4.078, 2.157, 8.654], [7.423, 0.428, 2.017], [8.625, 7.976, 2.357], [5.38, 6.648, 9.14], [1.977, 0.553, 5.739], [0.546, 3.276, 2.692], [8.45, 8.627, 5.47], [2.12, 1.233, 3.117], [0.541, 3.651, 7.09], [3.309, 9.581, 8.841], [8.089, 3.378, 7.422], [4.837, 9.279, 4.647], [1.534, 8.074, 10.0], [6.864, 0.781, 5.398], [7.766, 2.655, 0.782], [6.079, 6.227, 1.284], [5.942, 8.543, 2.437], [0.169, 1.284, 1.189]], "Si": [[9.462, 6.633, 2.814], [4.818, 3.259, 3.835], [1.359, 2.087, 1.939], [2.13, 8.493, 8.542], [3.972, 3.353, 1.478], [9.158, 3.739, 3.263], [7.374, 8.874, 1.757], [2.992, 5.81, 6.906], [1.048, 4.164, 5.573], [1.619, 6.738, 0.845], [9.262, 4.876, 0.351], [5.236, 0.575, 5.411], [0.886, 0.572, 6.968], [8.033, 10.025, 6.222], [9.078, 1.85, 0.157], [5.283, 7.99, 3.788], [4.715, 5.91, 0.414], [7.926, 7.079, 5.314], [7.354, 9.796, 9.072], [5.872, 5.673, 5.571], [7.373, 4.785, 7.843], [9.222, 2.876, 6.412], [2.593, 1.586, 4.642], [4.479, 3.751, 8.618], [6.848, 6.776, 9.955], [7.008, 2.028, 2.081], [4.498, 0.563, 8.475]], "Ti": [[1.753, 3.149, 8.94], [2.64, 5.872, 3.568]]}}, "run_times": ["a learned potential's quench at 7 K/ps in LAMMPS, 4 melts to a run, 4 runs (402 atoms): 3,891 to 4,001 s each on 4 vCPUs (AMD EPYC).", "a learned potential's quench of 6 small cells in LAMMPS (79 atoms): 205 s on 4 vCPUs (AMD EPYC).", "r²SCAN relaxation, 6 runs (76 to 84 atoms): 28 to 58 s each on 16 vCPUs (Intel Xeon).", "r²SCAN single point, 6 runs (76 to 84 atoms): 8 to 17 s each on 16 vCPUs (Intel Xeon).", "HSE06 single point, 6 runs (76 to 84 atoms): 18 to 40 s each on 16 vCPUs (Intel Xeon)."]}